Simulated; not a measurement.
{"material": "Cmcm Sr₃Sn₂O₇(100) on P4₂/nmc ZrO₂(001)", "family": "junctions of semiconductors and insulators", "design": {"substrate": "ZrO2 P4_2/nmc", "film": "Sr3Sn2O7", "fit": 1}, "method": "One abrupt interface between two stoichiometric slabs in vacuum, at 0 K, with the film strained to the substrate. Indices are on the axes of each space group's standard setting. Each crystal was relaxed beforehand in r²SCAN+rVV10 in VASP. The learned potential PET-MAD ranked its faces and endings, and with D3 chose the arrangement, and but for magnetic metals and some other magnets set the film's thinning and inner displacements and each slab's far face, which DFT holds as they are. r²SCAN+rVV10 in our DFT code (PAW, 480 eV, dipole correction) relaxed up to 6 Å on each side of the interface, and the same atoms of each slab alone, for up to three pairs of endings. The values are those of the pair with the highest work of separation less the cost of its two cuts, which is the potential's less what the bare slabs gain in DFT. Band edges are those of the unstrained bulk crystals in HSE06, plus any spin–orbit shift from r²SCAN in VASP, lined up by the atoms' potentials in each slab's middle, and followed to the interface along any field there.", "check_against_measurements": {"summary": "The valence offsets were compared with published measurements on 103 pairs, whatever face was measured, and the conduction offsets on 40, many of them derived from measured gaps. They were 0.91 and 0.93 eV off (root mean square). Half of the valence offsets were within 0.38 eV, but 19 missed by over 1 eV, and the worst by 3.9 eV. Sorted afterwards, those with a face that is said to be made neutral by a partly filled plane, or with a warning of a field, did no better than predicting no change, and those with a gap of over 6 eV were about 1.2 eV off. The work and the dipole are unchecked. About a fifth of the library was added after this comparison: most of its magnets, ordered alloys and semimetals, every crystal of over 24 atoms, and those with Pr, Nd or a noble gas.", "properties": {"valence offset": {"bar": "missed, with a mean error in a change of 0.92 eV, against a bar of 0.35 and 1.76 for predicting no change", "least_change_taken_as_resolved": "0.95 eV"}, "conduction offset": {"bar": "missed, with a mean error in a change of 0.70 eV, against a bar of 0.35 and 1.42 for predicting no change", "least_change_taken_as_resolved": "0.95 eV"}}}, "known_limit": "Our DFT code often warns that a k-mesh, which is shifted off Γ, lacks the crystal's symmetry. For 107 bulk crystals with that warning, the HSE06 gaps were within 0.1 eV of VASP's. Its effect on the slabs is untested.", "warnings": ["Nothing tests how far the two crystals would react in time, or whether this interface could be grown. Other faces, endings or oxygen contents can give very different values."], "substrate": {"formula": "ZrO2", "space_group": "P4_2/nmc", "lattice_lengths_A": [3.596, 3.596, 5.201], "face": "(001)", "cells_in_the_ending": 1, "outer_planes_before_relaxing": "O, Zr at 1.0 Å, O at 2.1 Å, O at 2.6 Å", "on_the_relaxed_bare_face": "each element's outermost atom lies at a depth of 0.0 Å for O and 0.9 Å for Zr", "hse06_gap_eV": 5.69, "r2scan_rvv10_gap_without_spin_orbit_coupling_eV": 4.58, "spin_orbit_coupling_included": true, "bare_ionisation_energy_eV": 8.9, "bare_electron_affinity_eV": 3.21}, "film": {"formula": "Sr3Sn2O7", "space_group": "Cmcm", "lattice_lengths_A": [20.533, 5.791, 5.709], "face": "(100)", "cells_in_the_ending": 1, "outer_planes_before_relaxing": "Sr₂O₂, Sn₂O₂ at 1.9 Å, O₂ at 2.3 Å", "on_the_relaxed_bare_face": "each element's outermost atom lies at a depth of 0.0 Å for O, 0.2 Å for Sr and 2.0 Å for Sn", "note": "The lattice lengths are the unstrained crystal's, and the bare levels the strained film's.", "hse06_gap_eV": 4.13, "r2scan_rvv10_gap_without_spin_orbit_coupling_eV": 3.16, "spin_orbit_coupling_included": true, "bare_ionisation_energy_eV": 5.25, "bare_electron_affinity_eV": 1.12}, "fit": "2 cells of Sr₃Sn₂O₇(100) on 5 of ZrO₂(001), with [011] along [120], in 64.7 Å² and 201 atoms; the film is strained by −0.4% and −1.8% in the plane and +1.1% along its normal", "values": {"valence_offset_eV": 0.77, "conduction_offset_eV": -0.79, "work_of_separation_J_per_m2": 1.01, "shortest_distance_across_A": 2.05, "interface_dipole_eV": -2.88, "alignment": "straddling (type I), with the lower conduction edge in Sr₃Sn₂O₇ and the higher valence edge in Sr₃Sn₂O₇"}, "standard_errors": {}, "definitions": {"valence_offset_eV": "The film's valence edge less the substrate's.", "conduction_offset_eV": "The film's conduction edge less the substrate's.", "work_of_separation_J_per_m2": "The energy to part the interface into two relaxed slabs, with the film still strained.", "shortest_distance_across_A": "The shortest distance between an atom of the substrate and one of the film.", "interface_dipole_eV": "How far joining raises the film's levels against the substrate's, from where a common vacuum level puts them."}, "search": ["the learned potential PET-MAD, with D3's dispersion, relaxed 32 placings, and has a work of separation of 1.07 J/m² for this one", "ZrO₂ ends, before relaxing and in one cell of its face, in O, Zr at 1.0 Å, O at 2.1 Å, O at 2.6 Å", "Sr₃Sn₂O₇ ends, before relaxing and in one cell of its face, in Sr₂O₂, Sn₂O₂ at 1.9 Å, O₂ at 2.3 Å"], "other_endings": [], "bonding": "shortest distance across 2.05 Å (O–Zr, the film's atom first); contacts within 1.17 times their covalent radii and 0.7 Å of both atoms' shortest: O–Zr 3.1 per nm² at 2.05 Å, Sr–O 10.8 per nm² at 2.39–2.97 Å", "structure": {"cell_A": [[3.596, 7.192, 0.0], [-7.192, 3.596, 0.0], [0.0, 0.0, 51.84]], "symbols": "O Zr O O Zr O O Zr O O Zr O O Zr O O Zr O O Zr O O Zr O O Zr O O Zr O O Zr O O Zr O O Zr O O Zr O O Zr O O Zr O O Zr O O Zr O O Zr O O Zr O O Zr O O Zr O O Zr O O Zr O O Zr O O Zr O O Zr O O Zr O O Zr O O Zr O O Zr O O Zr O O Zr O O Zr O O Zr O O O Sr Sr O O Sn Sn O O Sr Sr O O O O Sn Sn O O Sr Sr O O O O Sr Sr O O Sn Sn O O Sr Sr O O O O Sn Sn O O Sr Sr O O O O Sr Sr O O Sn Sn O O Sr Sr O O O O Sn Sn O O Sr Sr O O O O Sr Sr O O Sn Sn O O Sr Sr O O O O Sn Sn O O Sr Sr O O", "substrate_atoms": 105, "positions_from_the_learned_potential_A": [[-1.82, 3.6, 6.81], [-1.81, 5.4, 7.76], [-3.61, 5.4, 8.69], [-1.81, 3.6, 9.43], [-3.61, 3.6, 10.4], [-3.6, 5.4, 11.4], [-1.8, 3.6, 12.01], [-1.8, 5.39, 13.02], [-3.6, 5.39, 14.06], [-1.8, 3.6, 14.58], [-3.6, 3.6, 15.62], [-3.6, 5.39, 16.66], [-1.8, 3.6, 17.18], [-1.8, 5.39, 18.22], [-3.6, 5.38, 19.26], [-1.76, 3.6, 19.76], [-3.5, 3.61, 20.8], [-3.56, 5.36, 21.9], [-1.79, 3.56, 22.39], [-1.79, 5.39, 23.32], [-3.2, 5.31, 24.69], [-1.82, 7.2, 6.81], [-1.81, 9.0, 7.76], [-3.61, 9.0, 8.69], [-1.81, 7.2, 9.43], [-3.61, 7.19, 10.4], [-3.6, 8.99, 11.4], [-1.8, 7.19, 12.01], [-1.8, 8.99, 13.02], [-3.6, 8.99, 14.06], [-1.8, 7.19, 14.58], [-3.6, 7.19, 15.62], [-3.6, 8.99, 16.66], [-1.8, 7.19, 17.18], [-1.8, 8.99, 18.22], [-3.6, 9.04, 19.24], [-1.85, 7.22, 19.93], [-3.61, 7.16, 20.96], [-3.8, 8.97, 21.9], [-1.95, 7.34, 22.85], [-2.1, 8.93, 24.23], [-4.2, 8.75, 24.65], [-5.41, 3.6, 6.81], [-5.41, 5.4, 7.76], [-0.02, 1.81, 8.69], [-5.41, 3.6, 9.43], [3.58, 7.19, 10.4], [-0.01, 1.8, 11.4], [-5.4, 3.6, 12.01], [-5.39, 5.39, 13.02], [0.0, 1.8, 14.06], [-5.39, 3.6, 14.58], [0.0, 0.0, 15.62], [0.0, 1.8, 16.66], [-5.39, 3.6, 17.18], [-5.39, 5.39, 18.22], [0.02, 1.85, 19.22], [-5.4, 3.61, 19.99], [3.51, 7.1, 20.81], [-0.17, 1.65, 21.77], [-5.54, 3.58, 23.54], [-5.35, 5.42, 24.22], [-0.27, 1.8, 24.44], [1.78, 3.6, 6.81], [1.78, 5.4, 7.76], [-0.02, 5.4, 8.69], [1.78, 3.6, 9.43], [-0.02, 3.6, 10.4], [-0.01, 5.4, 11.4], [1.8, 3.6, 12.01], [1.8, 5.39, 13.02], [0.0, 5.39, 14.06], [-5.39, 7.19, 14.58], [0.0, 3.6, 15.62], [0.0, 5.39, 16.66], [-5.39, 7.19, 17.18], [1.8, 5.39, 18.22], [-0.0, 5.52, 19.19], [1.81, 3.63, 19.91], [-0.01, 3.43, 20.88], [-0.11, 5.37, 21.74], [1.63, 3.37, 22.71], [1.58, 5.31, 23.28], [-0.08, 5.39, 24.45], [1.78, 7.2, 6.81], [-1.81, 1.8, 7.76], [-3.61, 1.81, 8.69], [1.78, 7.2, 9.43], [-0.02, 7.19, 10.4], [-0.01, 8.99, 11.4], [1.8, 7.19, 12.01], [-1.8, 1.8, 13.02], [-3.6, 1.8, 14.06], [1.8, 7.19, 14.58], [0.0, 7.19, 15.62], [-3.6, 1.8, 16.66], [1.8, 7.19, 17.18], [-1.8, 1.8, 18.22], [-3.61, 1.81, 19.21], [1.79, 7.25, 19.76], [0.02, 7.24, 20.79], [-3.61, 1.85, 21.74], [1.6, 7.15, 22.4], [-1.94, 1.76, 23.32], [-3.56, 1.82, 24.47], [-3.43, 2.85, 45.03], [-0.41, 0.82, 45.03], [-1.1, 3.62, 44.83], [0.86, 7.24, 44.83], [-1.01, 8.12, 43.28], [-5.52, 3.62, 43.25], [-3.72, 2.73, 43.01], [-0.12, 0.94, 43.01], [-1.92, 1.85, 42.71], [-2.83, 4.54, 42.69], [0.8, 7.25, 40.97], [-1.05, 3.63, 40.97], [0.23, 1.07, 40.98], [-4.07, 2.6, 40.98], [-1.92, 1.84, 39.24], [-2.82, 4.53, 39.25], [-0.12, 0.94, 38.95], [-3.72, 2.73, 38.95], [-1.02, 8.13, 38.7], [-5.52, 3.63, 38.71], [0.81, 7.24, 37.1], [-1.06, 3.63, 37.1], [-0.4, 0.84, 36.9], [-3.45, 2.83, 36.9], [-0.75, 3.73, 34.69], [0.51, 7.13, 34.69], [-3.76, 2.73, 34.5], [-0.09, 0.95, 34.5], [-1.92, 1.83, 32.9], [-2.82, 4.53, 32.89], [-1.03, 3.63, 32.65], [0.78, 7.23, 32.65], [-1.02, 8.13, 32.35], [-5.52, 3.64, 32.34], [-0.05, 0.84, 30.61], [-3.77, 2.68, 30.58], [1.13, 7.38, 30.64], [-1.45, 3.62, 30.65], [0.62, 2.51, 28.87], [0.11, 5.33, 28.92], [0.79, 7.25, 28.65], [-1.08, 3.69, 28.67], [-2.25, 2.02, 28.51], [-2.77, 4.91, 28.33], [-0.47, 1.19, 26.73], [-3.53, 3.04, 26.59], [0.72, 7.11, 26.68], [-0.93, 3.73, 26.7], [1.96, 4.65, 45.03], [-2.21, 6.21, 45.03], [-2.9, 9.02, 44.83], [-4.54, 5.45, 44.83], [0.79, 2.73, 43.28], [-0.13, 5.42, 43.25], [1.67, 4.53, 43.01], [-1.91, 6.33, 43.01], [-3.71, 7.24, 42.71], [2.56, 6.34, 42.69], [-4.59, 5.45, 40.97], [-2.85, 9.02, 40.97], [-1.57, 6.46, 40.98], [1.32, 4.4, 40.98], [-3.72, 7.23, 39.24], [2.57, 6.33, 39.25], [-1.92, 6.34, 38.95], [1.67, 4.53, 38.95], [0.78, 2.74, 38.7], [-0.12, 5.43, 38.71], [-4.58, 5.44, 37.1], [-2.86, 9.02, 37.1], [-2.2, 6.24, 36.9], [1.95, 4.63, 36.9], [-2.55, 9.13, 34.69], [-4.89, 5.33, 34.69], [1.64, 4.52, 34.5], [-1.88, 6.34, 34.5], [-3.71, 7.23, 32.9], [2.57, 6.33, 32.89], [-2.82, 9.03, 32.65], [-4.62, 5.44, 32.65], [0.78, 2.74, 32.35], [-0.13, 5.44, 32.34], [-1.93, 6.29, 30.65], [1.72, 4.49, 30.62], [-4.35, 5.59, 30.58], [-3.1, 8.95, 30.58], [-1.19, 7.83, 28.86], [-5.2, 3.52, 28.62], [-4.68, 5.51, 28.5], [-2.77, 9.02, 28.46], [-4.03, 7.42, 28.18], [2.8, 6.6, 28.42], [-1.64, 6.33, 26.64], [1.41, 4.7, 26.64], [-5.31, 5.47, 26.27], [-2.11, 8.93, 26.29]], "relaxed_positions_A": [[-1.82, 3.6, 6.81], [-1.81, 5.4, 7.76], [-3.61, 5.4, 8.69], [-1.81, 3.6, 9.43], [-3.61, 3.6, 10.4], [-3.6, 5.4, 11.4], [-1.8, 3.6, 12.01], [-1.8, 5.39, 13.02], [-3.6, 5.39, 14.06], [-1.8, 3.6, 14.58], [-3.6, 3.6, 15.62], [-3.6, 5.39, 16.66], [-1.8, 3.6, 17.18], [-1.8, 5.39, 18.22], [-3.6, 5.36, 19.25], [-1.75, 3.58, 19.75], [-3.5, 3.61, 20.79], [-3.54, 5.36, 21.89], [-1.78, 3.56, 22.38], [-1.78, 5.39, 23.32], [-3.19, 5.3, 24.68], [-1.82, 7.2, 6.81], [-1.81, 9.0, 7.76], [-3.61, 9.0, 8.69], [-1.81, 7.2, 9.43], [-3.61, 7.19, 10.4], [-3.6, 8.99, 11.4], [-1.8, 7.19, 12.01], [-1.8, 8.99, 13.02], [-3.6, 8.99, 14.06], [-1.8, 7.19, 14.58], [-3.6, 7.19, 15.62], [-3.6, 8.99, 16.66], [-1.8, 7.19, 17.18], [-1.8, 8.99, 18.22], [-3.6, 9.03, 19.24], [-1.86, 7.22, 19.92], [-3.62, 7.17, 20.96], [-3.79, 8.98, 21.89], [-1.92, 7.34, 22.84], [-2.1, 8.93, 24.23], [-4.2, 8.71, 24.64], [-5.41, 3.6, 6.81], [-5.41, 5.4, 7.76], [-0.02, 1.81, 8.69], [-5.41, 3.6, 9.43], [3.58, 7.19, 10.4], [-0.01, 1.8, 11.4], [-5.4, 3.6, 12.01], [-5.39, 5.39, 13.02], [0.0, 1.8, 14.06], [-5.39, 3.6, 14.58], [0.0, 0.0, 15.62], [0.0, 1.8, 16.66], [-5.39, 3.6, 17.18], [-5.39, 5.39, 18.22], [0.02, 1.81, 19.22], [-5.4, 3.59, 19.98], [3.51, 7.1, 20.81], [-0.17, 1.65, 21.77], [-5.54, 3.59, 23.55], [-5.34, 5.43, 24.21], [-0.26, 1.81, 24.43], [1.78, 3.6, 6.81], [1.78, 5.4, 7.76], [-0.02, 5.4, 8.69], [1.78, 3.6, 9.43], [-0.02, 3.6, 10.4], [-0.01, 5.4, 11.4], [1.8, 3.6, 12.01], [1.8, 5.39, 13.02], [0.0, 5.39, 14.06], [-5.39, 7.19, 14.58], [0.0, 3.6, 15.62], [0.0, 5.39, 16.66], [-5.39, 7.19, 17.18], [1.8, 5.39, 18.22], [-0.0, 5.49, 19.19], [1.81, 3.61, 19.89], [-0.01, 3.42, 20.88], [-0.1, 5.36, 21.74], [1.64, 3.37, 22.68], [1.59, 5.31, 23.28], [-0.08, 5.38, 24.44], [1.78, 7.2, 6.81], [-1.81, 1.8, 7.76], [-3.61, 1.81, 8.69], [1.78, 7.2, 9.43], [-0.02, 7.19, 10.4], [-0.01, 8.99, 11.4], [1.8, 7.19, 12.01], [-1.8, 1.8, 13.02], [-3.6, 1.8, 14.06], [1.8, 7.19, 14.58], [0.0, 7.19, 15.62], [-3.6, 1.8, 16.66], [1.8, 7.19, 17.18], [-1.8, 1.8, 18.22], [-3.61, 1.79, 19.21], [1.78, 7.23, 19.75], [0.01, 7.24, 20.8], [-3.6, 1.85, 21.75], [1.6, 7.15, 22.41], [-1.93, 1.76, 23.33], [-3.55, 1.82, 24.47], [-3.43, 2.85, 45.03], [-0.41, 0.82, 45.02], [-1.1, 3.62, 44.83], [0.86, 7.24, 44.83], [-1.01, 8.12, 43.28], [-5.52, 3.62, 43.25], [-3.72, 2.73, 43.01], [-0.12, 0.94, 43.01], [-1.91, 1.85, 42.7], [-2.83, 4.54, 42.69], [0.8, 7.25, 40.97], [-1.05, 3.63, 40.97], [0.23, 1.07, 40.98], [-4.07, 2.6, 40.98], [-1.92, 1.84, 39.24], [-2.82, 4.53, 39.25], [-0.12, 0.94, 38.95], [-3.72, 2.74, 38.95], [-1.02, 8.13, 38.69], [-5.52, 3.64, 38.7], [0.82, 7.24, 37.09], [-1.06, 3.63, 37.09], [-0.4, 0.84, 36.9], [-3.45, 2.83, 36.9], [-0.75, 3.74, 34.69], [0.51, 7.13, 34.69], [-3.76, 2.73, 34.5], [-0.08, 0.95, 34.5], [-1.91, 1.84, 32.9], [-2.82, 4.53, 32.88], [-1.02, 3.63, 32.64], [0.78, 7.23, 32.64], [-1.02, 8.14, 32.35], [-5.52, 3.64, 32.34], [-0.06, 0.85, 30.61], [-3.78, 2.68, 30.58], [1.13, 7.38, 30.63], [-1.45, 3.62, 30.64], [0.62, 2.51, 28.86], [0.1, 5.34, 28.92], [0.79, 7.26, 28.64], [-1.08, 3.69, 28.67], [-2.25, 2.02, 28.5], [-2.77, 4.91, 28.33], [-0.45, 1.19, 26.73], [-3.53, 3.05, 26.59], [0.72, 7.1, 26.67], [-0.93, 3.73, 26.69], [1.96, 4.65, 45.03], [-2.21, 6.21, 45.02], [-2.9, 9.02, 44.83], [-4.54, 5.45, 44.83], [0.79, 2.73, 43.28], [-0.13, 5.42, 43.25], [1.67, 4.53, 43.01], [-1.91, 6.34, 43.01], [-3.71, 7.24, 42.7], [2.56, 6.34, 42.69], [-4.59, 5.45, 40.97], [-2.85, 9.03, 40.97], [-1.57, 6.46, 40.98], [1.32, 4.4, 40.98], [-3.72, 7.23, 39.24], [2.58, 6.33, 39.25], [-1.92, 6.34, 38.95], [1.67, 4.53, 38.95], [0.78, 2.74, 38.69], [-0.12, 5.43, 38.7], [-4.58, 5.44, 37.09], [-2.86, 9.02, 37.09], [-2.19, 6.24, 36.9], [1.95, 4.63, 36.9], [-2.55, 9.13, 34.69], [-4.89, 5.33, 34.69], [1.64, 4.52, 34.5], [-1.88, 6.34, 34.5], [-3.71, 7.23, 32.9], [2.57, 6.33, 32.88], [-2.82, 9.03, 32.64], [-4.61, 5.44, 32.64], [0.78, 2.74, 32.35], [-0.12, 5.44, 32.34], [-1.93, 6.3, 30.64], [1.72, 4.5, 30.62], [-4.35, 5.6, 30.57], [-3.09, 8.96, 30.57], [-1.18, 7.84, 28.85], [-5.21, 3.53, 28.61], [-4.68, 5.52, 28.5], [-2.77, 9.02, 28.46], [-4.02, 7.42, 28.17], [2.79, 6.6, 28.42], [-1.64, 6.33, 26.64], [1.41, 4.69, 26.63], [-5.29, 5.48, 26.27], [-2.12, 8.94, 26.29]], "largest_force_eV_per_A": 0.076}, "run_times": ["structure search with the learned potential PET-MAD and D3 (201 atoms): 588 s on 16 vCPUs (AMD EPYC).", "r²SCAN+rVV10 potentials and edges of a bulk crystal in our DFT code, 2 runs (6 to 24 atoms): 4 to 11 s each on 16 vCPUs (AMD EPYC).", "HSE06 band edges of a bulk crystal in our DFT code (6 atoms): 6 s on 16 vCPUs (AMD EPYC).", "HSE06 band edges of a bulk crystal in our DFT code (24 atoms): 8 s on 60 vCPUs (AMD EPYC).", "r²SCAN+rVV10 relaxation of a slab in our DFT code, 3 runs (96 to 201 atoms): 25 to 187 s each on 16 vCPUs (AMD EPYC).", "r²SCAN+rVV10 single point of a slab in our DFT code (201 atoms): 165 s on 60 vCPUs (AMD EPYC).", "r²SCAN+rVV10 single point of a slab in our DFT code, 2 runs (96 to 105 atoms): 123 to 137 s each on 16 vCPUs (Intel Xeon)."]}